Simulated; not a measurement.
{"reaction": "NbCl5 + H → NbCl4 + HCl", "what": "Abstraction in the gas: H takes Cl from Nb.", "about": "One reaction of two uncharged molecules in the gas. The first is a precursor for atomic layer or chemical vapour deposition, a fragment of one or the product of its earlier exchanges, and the other a co-reactant, etchant, by-product or radical that it may meet. Such reactions run where doses overlap, and are only analogues of those on a surface. The reaction was listed by rule, so the same pair may react faster in another way, and its molecules may never have been made. Each is taken as a monomer, though some, such as BH3 and many of Al's, dimerise. Formulas show which atoms are joined, and no multiple bonds.", "method": {"program": "PySCF 2.15.1, in Gaussian basis sets with density fitting. Elements beyond Kr have scalar-relativistic core potentials, and lighter ones no relativity.", "search": "The learned potential OrbMol-v2 searched each molecule's shapes, conformers and spins. It sought the path from random guesses with the bonds half made, and by drawing the free molecules together, and followed each saddle down on both sides. Isomers of one complex are taken to interconvert freely.", "structures": "The lowest few forms of each molecule and the lowest path's saddles were relaxed in ωB97X-D3(BJ), in def2-TZVP with def2-SVP on C and H. So were that path's intermediates, and the reactants' complex and the deepest one where the potential binds them by over 34 kJ/mol, in one whole spin. That functional also gave the harmonic vibrations (by finite differences), the dipoles, the Mayer bond orders and the Hirshfeld charges, whose free atoms are spherical, spin-restricted Hartree–Fock ones.", "energies": "Single points on those structures in def2-TZVPD, with no counterpoise correction. ωB97M-V is the main method, and each molecule has the spin that is lowest in it. Open shells are unrestricted, and so is a singlet saddle, pair's complex or molecule with a partly filled d shell, where ωB97X-D3(BJ) finds that lower. Those states were tested for stability only in that functional, from which the others start. The d⁰ molecules of Cr, Ru and Os were tested too, unless a doubt says otherwise, but are taken as open shells only where all four functionals prefer that by 8 kJ/mol or more, since exact exchange favours it. Other singlet molecules are restricted and untested. r²SCAN has no exact exchange, and usually puts barriers too low. Spin–orbit coupling is left out, but for the levels of free O, OH and halogen atoms, which are from separate first-order PBE0 runs in our DFT code.", "CCSD(T)": "On restricted Hartree–Fock orbitals with a frozen core, in def2-TZVPP, plus MP2's change on going to def2-QZVPP. It isn't extrapolated to a complete basis. Transition metals' outer s and p shells, and the d shells of Ga to Br and In to I, are correlated in these valence bases with no counterpoise correction, which overbinds their saddles and complexes (by up to 26 kJ/mol, or 39%, in a few tests in MP2).", "thermal_terms": "Ideal gases at 1 bar, of rigid rotors with unscaled harmonic vibrations, each in one conformer. The entropy of modes under about 100 cm⁻¹ is damped by Grimme's formula. All the methods share these terms.", "rates": "Transition-state theory from the free reactants over each saddle, with Eckart's tunnelling. That is in series with their meeting, as hard spheres 5 Å across, and with the products' parting, by detailed balance with such a meeting (or for a single product, with its falling apart at kT/h). They're forward rates, in the limit of high pressure, with any complex in a steady state. An error of 10 kJ/mol changes one eightfold at 300 °C. The shared entropies' error can be tenfold too, and isn't in the spread."}, "known_errors": ["Against measurements on small molecules, ωB97M-V missed three of our five marks. Its reaction enthalpies are off by 7 kJ/mol on average (8%) in 27 cases with no transition metal, which passed, and by 20 (24%) in 14 with one, which missed. Its 16 rates of abstraction are off threefold on average, which passed. Its 12 other rates are off twentyfold, and their changes between like cases by 106%, which missed. The worst are its only two of transition metals: Ti(NMe2)4 with NH3 is ten million times too slow, for no known reason, and Fe(CO)4 with H2, which changes spin, 20,000 times too fast. Its 20 activation energies are off by 7 kJ/mol (42%), which missed. In that order CCSD(T), which lacks that Ti case, is off by 6%, 16%, elevenfold, eightfold and 21%. Four more cases have no calculated rate. Nearly all the rates are of silanes and germanes, and none is of Mo, W, Ru, Rh or Ir, nor of an exchange between centres, a silylation, an addition to an oxo or a transfer of O.", "In 47 random cases with a rate, most of them small, a separate search from other random starts gave one over ten times higher in 1 (2%), by 300,000 times, and over ten times lower in 2.", "DFT refines only the potential's lowest saddle for a stage, unless that fails. "], "molecules": {"NbCl5": {"spin": "singlet", "reacting_bonds": ["Nb–Cl 2.30 Å, order 1.13"], "charges_e": ["Nb +0.74"], "dipole_D": 0.02, "symmetry_number": 6}, "H": {"spin": "doublet", "dipole_D": 0.0, "symmetry_number": 1}, "NbCl4": {"spin": "doublet", "charges_e": ["Nb +0.67"], "dipole_D": 0.01, "symmetry_number": 4}, "HCl": {"spin": "singlet", "reacting_bonds": ["H–Cl 1.28 Å, order 0.99"], "dipole_D": 1.26, "symmetry_number": 1}}, "reaction_enthalpy_at_298_K_kJ_mol": {"ωB97M-V": -167.5, "PW6B95-D3(BJ)": -146.8, "PBE0-D3(BJ)": -141.6, "r²SCAN-D4": -120.2, "CCSD(T)": -151.4, "range": "47.3 kJ/mol, 33% of their mean size", "signs": "agree"}, "of_which_zero_point_kJ_mol": 13.0, "reaction_entropy_at_298_K_J_mol_K": 57.8, "ωB97M-V_reaction_free_energy_at_1_bar_kJ_mol": {"100 °C": -188.8, "200 °C": -193.9, "300 °C": -198.7, "400 °C": -203.1}, "paths": [{"whole_spin": "doublet", "tries": 240, "path": "The lowest found. A lower one may exist.", "stages": [{"saddle_between": "the reactants' complex and the products' complex, by descents in DFT", "imaginary_mode_cm-1": "1016i", "enthalpy_over_the_free_reactants_at_298_K_kJ_mol": {"ωB97M-V": 14.9, "PW6B95-D3(BJ)": 3.6, "PBE0-D3(BJ)": 0.4, "r²SCAN-D4": -11.8, "CCSD(T)": 14.1, "range": "26.7 kJ/mol, 298% of their mean size", "signs": "differ"}, "of_which_zero_point_kJ_mol": 3.2, "entropy_at_298_K_J_mol_K": -80.0, "parting": ["Nb–Cl 2.33 Å, order 1.03"], "forming": ["H–Cl 2.02 Å, order 0.14"], "charge_on_the_first_reactants_atoms_e": -0.02, "spin_on_them": 0.31, "structure_Å": "Nb 0.00 0.00 0.00; Cl 0.14 2.23 -0.64; Cl -1.59 -0.32 -1.57; Cl 2.16 -0.23 -0.59; Cl -0.16 -2.20 0.64; Cl -0.49 0.67 2.10; H 2.06 2.34 -1.26"}]}], "rates": {"°C": [100, 200, 300, 400], "log10_rate_constant_cm3_per_molecule_and_s": {"ωB97M-V": [-12.4, -11.9, -11.5, -11.2], "PW6B95-D3(BJ)": [-10.9, -10.7, -10.5, -10.4], "PBE0-D3(BJ)": [-10.5, -10.4, -10.2, -10.1], "r²SCAN-D4": [-9.1, -9.2, -9.3, -9.3], "CCSD(T)": [-12.3, -11.8, -11.4, -11.1], "range": [3.3, 2.7, 2.2, 1.9]}, "ωB97M-V_log10_chance_per_collision": [-3.7, -3.3, -2.9, -2.7], "ωB97M-V_limited_at_300_°C_by": "a saddle", "ωB97M-V_tunnelling_factor_at_the_highest_saddle": [1.9, 1.5, 1.3, 1.2]}, "run_times": ["search over shapes, conformers and spins, with the learned potential OrbMol-v2, 3 runs (2 to 6 atoms): 10 to 19 s each on 4 vCPUs (AMD EPYC).", "ωB97X-D3(BJ) relaxations and vibrations, and single points in four functionals, in PySCF (6 atoms): 462 s on 8 vCPUs (AMD EPYC).", "ωB97X-D3(BJ) relaxations and vibrations, and single points in four functionals, in PySCF, 2 runs (1 to 2 atoms): 3 to 8 s each on 4 vCPUs (AMD EPYC).", "ωB97X-D3(BJ) relaxations and vibrations, and single points in four functionals, in PySCF (5 atoms): 750 s on 16 vCPUs (AMD EPYC).", "search for a reaction's path, with the learned potential OrbMol-v2, 2 runs (7 atoms): 171 to 240 s each on 16 vCPUs (AMD EPYC, Intel Xeon).", "ωB97X-D3(BJ) saddle search and vibrations, and single points in four functionals, in PySCF (7 atoms): 1,851 s on 8 vCPUs (AMD EPYC).", "CCSD(T) in a triple-zeta basis, and MP2 in that and a quadruple-zeta one, in PySCF, 3 runs (5 to 7 atoms): 583 to 5,036 s each on 16 vCPUs (AMD EPYC).", "CCSD(T) in a triple-zeta basis, and MP2 in that and a quadruple-zeta one, in PySCF, 2 runs (1 to 2 atoms): 2 to 4 s each on 4 vCPUs (AMD EPYC)."]}